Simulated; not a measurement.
{"material": "P4₂/mnm SnO₂(100) on P6₃mc BeO(11-20)", "family": "junctions of semiconductors and insulators", "design": {"substrate": "BeO", "film": "SnO2", "fit": 1}, "method": "One abrupt interface between two stoichiometric slabs in vacuum, at 0 K, with the film strained to the substrate. Indices are on the axes of each space group's standard setting. Each crystal was relaxed beforehand in r²SCAN+rVV10 in VASP. The learned potential PET-MAD ranked its faces and endings, and with D3 chose the arrangement, and but for magnetic metals and some other magnets set the film's thinning and inner displacements and each slab's far face, which DFT holds as they are. r²SCAN+rVV10 in our DFT code (PAW, 480 eV, dipole correction) relaxed up to 6 Å on each side of the interface, and the same atoms of each slab alone, for up to three pairs of endings. The values are those of the pair with the highest work of separation less the cost of its two cuts, which is the potential's less what the bare slabs gain in DFT. Band edges are those of the unstrained bulk crystals in HSE06, plus any spin–orbit shift from r²SCAN in VASP, lined up by the atoms' potentials in each slab's middle, and followed to the interface along any field there.", "check_against_measurements": {"summary": "The valence offsets were compared with published measurements on 103 pairs, whatever face was measured, and the conduction offsets on 40, many of them derived from measured gaps. They were 0.91 and 0.93 eV off (root mean square). Half of the valence offsets were within 0.38 eV, but 19 missed by over 1 eV, and the worst by 3.9 eV. Sorted afterwards, those with a face that is said to be made neutral by a partly filled plane, or with a warning of a field, did no better than predicting no change, and those with a gap of over 6 eV were about 1.2 eV off. The work and the dipole are unchecked. About a fifth of the library was added after this comparison: most of its magnets, ordered alloys and semimetals, every crystal of over 24 atoms, and those with Pr, Nd or a noble gas.", "properties": {"valence offset": {"bar": "missed, with a mean error in a change of 0.92 eV, against a bar of 0.35 and 1.76 for predicting no change", "least_change_taken_as_resolved": "0.95 eV"}, "conduction offset": {"bar": "missed, with a mean error in a change of 0.70 eV, against a bar of 0.35 and 1.42 for predicting no change", "least_change_taken_as_resolved": "0.95 eV"}}}, "warnings": ["Nothing tests how far the two crystals would react in time, or whether this interface could be grown. Other faces, endings or oxygen contents can give very different values."], "substrate": {"formula": "BeO", "space_group": "P6_3mc", "lattice_lengths_A": [2.689, 2.689, 4.366], "face": "(11-20)", "cells_in_the_ending": 1, "outer_planes_before_relaxing": "Be₂O₂, Be₂O₂ at 1.3 Å, Be₂O₂ at 2.7 Å", "on_the_relaxed_bare_face": "each element's outermost atom lies at a depth of 0.0 Å for O and 0.2 Å for Be", "hse06_gap_eV": 9.59, "r2scan_rvv10_gap_without_spin_orbit_coupling_eV": 8.51, "spin_orbit_coupling_included": false, "bare_ionisation_energy_eV": 8.56, "bare_electron_affinity_eV": -1.03}, "film": {"formula": "SnO2", "space_group": "P4_2/mnm", "lattice_lengths_A": [4.752, 4.752, 3.205], "face": "(100)", "cells_in_the_ending": 1, "outer_planes_before_relaxing": "O, Sn at 0.9 Å, O at 1.8 Å, O at 2.4 Å", "on_the_relaxed_bare_face": "each element's outermost atom lies at a depth of 0.0 Å for O and 1.0 Å for Sn", "note": "The lattice lengths are the unstrained crystal's, and the bare levels the strained film's.", "hse06_gap_eV": 2.85, "r2scan_rvv10_gap_without_spin_orbit_coupling_eV": 1.75, "spin_orbit_coupling_included": true, "bare_ionisation_energy_eV": 9.14, "bare_electron_affinity_eV": 6.29}, "fit": "4 cells of SnO₂(100) on 3 of BeO(11-20), with [010] along [1-100], in 61.0 Å² and 240 atoms; the film is strained by +2.2% and −2.0% in the plane and +0.2% along its normal", "values": {"valence_offset_eV": -0.21, "conduction_offset_eV": -6.96, "work_of_separation_J_per_m2": 0.85, "shortest_distance_across_A": 1.69, "interface_dipole_eV": 0.36, "alignment": "staggered (type II), with the lower conduction edge in SnO₂ and the higher valence edge in BeO"}, "standard_errors": {}, "definitions": {"valence_offset_eV": "The film's valence edge less the substrate's.", "conduction_offset_eV": "The film's conduction edge less the substrate's.", "work_of_separation_J_per_m2": "The energy to part the interface into two relaxed slabs, with the film still strained.", "shortest_distance_across_A": "The shortest distance between an atom of the substrate and one of the film.", "interface_dipole_eV": "How far joining raises the film's levels against the substrate's, from where a common vacuum level puts them."}, "search": ["the learned potential PET-MAD, with D3's dispersion, relaxed 32 placings, and has a work of separation of 0.84 J/m² for this one", "BeO ends, before relaxing and in one cell of its face, in Be₂O₂, Be₂O₂ at 1.3 Å, Be₂O₂ at 2.7 Å", "SnO₂ ends, before relaxing and in one cell of its face, in O, Sn at 0.9 Å, O at 1.8 Å, O at 2.4 Å"], "other_endings": [], "bonding": "shortest distance across 1.69 Å (O–Be, the film's atom first); contacts within 1.17 times their covalent radii and 0.7 Å of both atoms' shortest: O–Be 6.6 per nm² at 1.69–1.78 Å, Sn–O 3.3 per nm² at 2.27–2.29 Å", "structure": {"cell_A": [[0.0, 4.657, 0.0], [-13.099, 0.0, 0.0], [0.0, 0.0, 48.0]], "symbols": "Be Be O O Be Be O O Be Be O O Be Be O O Be Be O O Be Be O O Be Be O O Be Be O O Be Be O O Be Be O O Be Be O O Be Be O O Be Be O O Be Be O O Be Be O O Be Be O O Be Be O O Be Be O O Be Be O O Be Be O O Be Be O O Be Be O O Be Be O O Be Be O O Be Be O O Be Be O O Be Be O O Be Be O O Be Be O O Be Be O O Be Be O O Be Be O O Be Be O O Be Be O O Be Be O O Be Be O O O Sn O O Sn O O Sn O O Sn O O Sn O O Sn O O Sn O O Sn O O Sn O O Sn O O Sn O O Sn O O Sn O O Sn O O Sn O O Sn O O Sn O O Sn O O Sn O O Sn O O Sn O O Sn O O Sn O O Sn O O Sn O O Sn O O Sn O O Sn O O Sn O O Sn O O Sn O O Sn O", "substrate_atoms": 144, "positions_from_the_learned_potential_A": [[-4.47, 0.61, 6.86], [-6.66, 4.05, 6.86], [-5.98, 0.76, 6.68], [-8.16, 3.9, 6.68], [-4.36, 3.09, 7.94], [-6.55, 1.57, 7.94], [-6.01, 3.11, 7.97], [-8.19, 1.55, 7.97], [-4.37, 0.77, 9.34], [-6.55, 3.89, 9.35], [-6.02, 0.78, 9.33], [-8.2, 3.88, 9.33], [-4.37, 3.1, 10.67], [-6.55, 1.55, 10.67], [-6.02, 3.1, 10.67], [-8.2, 1.55, 10.67], [-4.37, 0.78, 12.01], [-6.55, 3.88, 12.01], [-6.02, 0.78, 12.01], [-8.2, 3.88, 12.01], [-4.37, 3.1, 13.36], [-6.55, 1.55, 13.36], [-6.02, 3.1, 13.36], [-8.2, 1.55, 13.36], [-4.37, 0.78, 14.7], [-6.55, 3.88, 14.7], [-6.02, 0.78, 14.7], [-8.2, 3.88, 14.7], [-4.37, 3.1, 16.04], [-6.55, 1.55, 16.04], [-6.02, 3.1, 16.04], [-8.2, 1.55, 16.04], [-4.37, 0.77, 17.38], [-6.56, 3.88, 17.38], [-6.02, 0.77, 17.36], [-8.2, 3.89, 17.4], [-4.37, 3.1, 18.68], [-6.56, 1.55, 18.7], [-6.02, 3.09, 18.68], [-8.21, 1.57, 18.77], [-4.4, 0.75, 20.04], [-6.58, 3.85, 20.08], [-6.02, 0.73, 19.97], [-8.22, 3.91, 20.14], [-4.52, 2.98, 21.07], [-6.49, 1.54, 21.3], [-5.99, 3.0, 21.26], [-8.12, 1.64, 21.57], [-0.11, 0.61, 6.86], [-2.29, 4.05, 6.86], [-1.61, 0.76, 6.68], [-3.79, 3.9, 6.68], [-13.1, 3.09, 7.94], [-2.18, 1.57, 7.94], [-1.65, 3.11, 7.97], [-3.83, 1.55, 7.97], [-0.0, 0.77, 9.34], [-2.19, 3.89, 9.35], [-1.65, 0.78, 9.33], [-3.83, 3.88, 9.33], [-0.0, 3.1, 10.67], [-2.18, 1.55, 10.67], [-1.65, 3.1, 10.67], [-3.83, 1.55, 10.67], [-0.0, 0.78, 12.01], [-2.18, 3.88, 12.01], [-1.65, 0.78, 12.01], [-3.83, 3.88, 12.01], [-0.0, 3.1, 13.36], [-2.18, 1.55, 13.36], [-1.65, 3.1, 13.36], [-3.83, 1.55, 13.36], [-0.0, 0.78, 14.7], [-2.18, 3.88, 14.7], [-1.65, 0.78, 14.7], [-3.83, 3.88, 14.7], [-0.0, 3.1, 16.04], [-2.18, 1.55, 16.04], [-1.65, 3.1, 16.04], [-3.83, 1.55, 16.04], [-0.0, 0.77, 17.4], [-2.18, 3.87, 17.4], [-1.65, 0.76, 17.38], [-3.83, 3.88, 17.37], [-0.01, 3.1, 18.75], [-2.17, 1.52, 18.73], [-1.65, 3.07, 18.72], [-3.84, 1.55, 18.72], [-0.03, 0.76, 20.12], [-2.13, 3.79, 20.15], [-1.66, 0.7, 20.05], [-3.81, 3.89, 20.05], [-13.09, 3.1, 21.47], [-2.26, 1.5, 21.33], [-1.55, 2.91, 21.36], [-3.88, 1.64, 21.38], [-8.84, 0.61, 6.86], [-11.02, 4.05, 6.86], [-10.34, 0.76, 6.68], [-12.53, 3.9, 6.68], [-8.73, 3.09, 7.94], [-10.91, 1.57, 7.94], [-10.38, 3.11, 7.97], [-12.56, 1.55, 7.97], [-8.74, 0.77, 9.34], [-10.92, 3.89, 9.35], [-10.38, 0.78, 9.33], [-12.57, 3.88, 9.33], [-8.73, 3.1, 10.67], [-10.92, 1.55, 10.67], [-10.38, 3.1, 10.67], [-12.57, 1.55, 10.67], [-8.73, 0.78, 12.01], [-10.92, 3.88, 12.01], [-10.38, 0.78, 12.01], [-12.57, 3.88, 12.01], [-8.73, 3.1, 13.36], [-10.92, 1.55, 13.36], [-10.38, 3.1, 13.36], [-12.57, 1.55, 13.36], [-8.73, 0.78, 14.7], [-10.92, 3.88, 14.7], [-10.38, 0.78, 14.7], [-12.57, 3.88, 14.7], [-8.73, 3.1, 16.04], [-10.92, 1.55, 16.04], [-10.38, 3.1, 16.04], [-12.57, 1.55, 16.04], [-8.73, 0.78, 17.41], [-10.92, 3.88, 17.38], [-10.38, 0.77, 17.37], [-12.57, 3.88, 17.38], [-8.74, 3.12, 18.77], [-10.91, 1.56, 18.67], [-10.39, 3.11, 18.7], [-12.55, 1.55, 18.73], [-8.71, 0.8, 20.18], [-10.94, 3.9, 20.05], [-10.36, 0.77, 20.05], [-12.56, 3.89, 20.07], [-8.86, 3.15, 21.51], [-11.09, 1.75, 21.02], [-10.41, 3.04, 21.28], [-12.53, 1.57, 21.43], [-10.77, 2.32, 41.32], [-12.4, 2.92, 40.31], [-10.76, 4.01, 39.45], [-12.4, 1.61, 38.77], [-10.77, 0.66, 37.9], [-12.4, 4.4, 37.0], [-10.77, 2.07, 36.43], [-12.4, 2.98, 35.52], [-10.77, 3.89, 34.61], [-12.4, 1.56, 34.06], [-10.77, 0.65, 33.14], [-12.4, 4.4, 32.23], [-10.77, 2.07, 31.68], [-12.4, 2.98, 30.76], [-10.77, 3.89, 29.85], [-12.4, 1.56, 29.3], [-10.77, 0.65, 28.38], [-12.41, 4.38, 27.48], [-10.75, 2.03, 26.91], [-12.4, 2.91, 26.04], [-10.78, 3.86, 25.21], [-12.3, 1.52, 24.43], [-10.79, 0.24, 23.54], [-12.51, 4.02, 22.85], [-0.94, 2.32, 41.32], [-2.58, 2.92, 40.31], [-0.94, 4.01, 39.45], [-2.58, 1.61, 38.77], [-0.94, 0.66, 37.9], [-2.58, 4.4, 37.0], [-0.94, 2.07, 36.43], [-2.58, 2.98, 35.52], [-0.94, 3.89, 34.61], [-2.58, 1.56, 34.06], [-0.94, 0.65, 33.14], [-2.58, 4.4, 32.23], [-0.94, 2.07, 31.68], [-2.58, 2.98, 30.76], [-0.94, 3.89, 29.85], [-2.58, 1.56, 29.3], [-0.94, 0.65, 28.38], [-2.59, 4.43, 27.46], [-0.95, 2.03, 26.89], [-2.61, 3.03, 26.01], [-0.93, 3.89, 25.19], [-2.55, 1.68, 24.55], [-0.84, 0.58, 23.72], [-2.38, 0.31, 22.55], [-4.22, 2.32, 41.32], [-5.85, 2.92, 40.31], [-4.22, 4.01, 39.45], [-5.85, 1.61, 38.77], [-4.22, 0.66, 37.9], [-5.85, 4.4, 37.0], [-4.22, 2.07, 36.43], [-5.85, 2.98, 35.52], [-4.22, 3.89, 34.61], [-5.85, 1.56, 34.06], [-4.22, 0.65, 33.14], [-5.85, 4.4, 32.23], [-4.22, 2.07, 31.68], [-5.85, 2.98, 30.76], [-4.22, 3.89, 29.85], [-5.85, 1.56, 29.3], [-4.22, 0.65, 28.38], [-5.84, 4.44, 27.46], [-4.23, 2.14, 26.92], [-5.84, 3.07, 25.98], [-4.2, 3.97, 24.93], [-5.85, 1.68, 24.57], [-4.19, 0.88, 23.52], [-5.93, 0.49, 22.5], [-7.49, 2.32, 41.32], [-9.13, 2.92, 40.31], [-7.49, 4.01, 39.45], [-9.13, 1.61, 38.77], [-7.49, 0.66, 37.9], [-9.13, 4.4, 37.0], [-7.49, 2.07, 36.43], [-9.13, 2.98, 35.52], [-7.49, 3.89, 34.61], [-9.13, 1.56, 34.06], [-7.49, 0.65, 33.14], [-9.13, 4.4, 32.23], [-7.49, 2.07, 31.68], [-9.13, 2.98, 30.76], [-7.49, 3.89, 29.85], [-9.13, 1.56, 29.3], [-7.49, 0.65, 28.38], [-9.12, 4.39, 27.47], [-7.49, 2.07, 26.88], [-9.11, 2.95, 26.0], [-7.5, 3.95, 25.09], [-9.27, 1.58, 24.4], [-7.58, 0.74, 23.61], [-9.02, 4.14, 22.86]], "relaxed_positions_A": [[-4.47, 0.61, 6.86], [-6.66, 4.05, 6.86], [-5.98, 0.76, 6.68], [-8.16, 3.9, 6.68], [-4.36, 3.09, 7.94], [-6.55, 1.57, 7.94], [-6.01, 3.11, 7.97], [-8.19, 1.55, 7.97], [-4.37, 0.77, 9.34], [-6.55, 3.89, 9.35], [-6.02, 0.78, 9.33], [-8.2, 3.88, 9.33], [-4.37, 3.1, 10.67], [-6.55, 1.55, 10.67], [-6.02, 3.1, 10.67], [-8.2, 1.55, 10.67], [-4.37, 0.78, 12.01], [-6.55, 3.88, 12.01], [-6.02, 0.78, 12.01], [-8.2, 3.88, 12.01], [-4.37, 3.1, 13.36], [-6.55, 1.55, 13.36], [-6.02, 3.1, 13.36], [-8.2, 1.55, 13.36], [-4.37, 0.78, 14.7], [-6.55, 3.88, 14.7], [-6.02, 0.78, 14.7], [-8.2, 3.88, 14.7], [-4.37, 3.1, 16.04], [-6.55, 1.55, 16.04], [-6.02, 3.1, 16.04], [-8.2, 1.55, 16.04], [-4.37, 0.77, 17.38], [-6.56, 3.88, 17.38], [-6.02, 0.77, 17.37], [-8.2, 3.89, 17.41], [-4.37, 3.1, 18.69], [-6.56, 1.55, 18.7], [-6.02, 3.09, 18.69], [-8.21, 1.57, 18.78], [-4.4, 0.75, 20.05], [-6.58, 3.85, 20.09], [-6.02, 0.73, 19.99], [-8.22, 3.91, 20.16], [-4.52, 2.98, 21.1], [-6.49, 1.54, 21.31], [-5.99, 3.0, 21.28], [-8.11, 1.64, 21.59], [-0.11, 0.61, 6.86], [-2.29, 4.05, 6.86], [-1.61, 0.76, 6.68], [-3.79, 3.9, 6.68], [-13.1, 3.09, 7.94], [-2.18, 1.57, 7.94], [-1.65, 3.11, 7.97], [-3.83, 1.55, 7.97], [-0.0, 0.77, 9.34], [-2.19, 3.89, 9.35], [-1.65, 0.78, 9.33], [-3.83, 3.88, 9.33], [-0.0, 3.1, 10.67], [-2.18, 1.55, 10.67], [-1.65, 3.1, 10.67], [-3.83, 1.55, 10.67], [-0.0, 0.78, 12.01], [-2.18, 3.88, 12.01], [-1.65, 0.78, 12.01], [-3.83, 3.88, 12.01], [-0.0, 3.1, 13.36], [-2.18, 1.55, 13.36], [-1.65, 3.1, 13.36], [-3.83, 1.55, 13.36], [-0.0, 0.78, 14.7], [-2.18, 3.88, 14.7], [-1.65, 0.78, 14.7], [-3.83, 3.88, 14.7], [-0.0, 3.1, 16.04], [-2.18, 1.55, 16.04], [-1.65, 3.1, 16.04], [-3.83, 1.55, 16.04], [-0.0, 0.77, 17.4], [-2.17, 3.87, 17.4], [-1.65, 0.76, 17.38], [-3.83, 3.88, 17.38], [-0.01, 3.1, 18.75], [-2.17, 1.52, 18.73], [-1.65, 3.07, 18.73], [-3.83, 1.55, 18.73], [-0.03, 0.76, 20.13], [-2.13, 3.79, 20.16], [-1.66, 0.7, 20.06], [-3.81, 3.89, 20.07], [-13.1, 3.09, 21.48], [-2.26, 1.49, 21.35], [-1.56, 2.9, 21.38], [-3.88, 1.64, 21.4], [-8.84, 0.61, 6.86], [-11.02, 4.05, 6.86], [-10.34, 0.76, 6.68], [-12.53, 3.9, 6.68], [-8.73, 3.09, 7.94], [-10.91, 1.57, 7.94], [-10.38, 3.11, 7.97], [-12.56, 1.55, 7.97], [-8.74, 0.77, 9.34], [-10.92, 3.89, 9.35], [-10.38, 0.78, 9.33], [-12.57, 3.88, 9.33], [-8.73, 3.1, 10.67], [-10.92, 1.55, 10.67], [-10.38, 3.1, 10.67], [-12.57, 1.55, 10.67], [-8.73, 0.78, 12.01], [-10.92, 3.88, 12.01], [-10.38, 0.78, 12.01], [-12.57, 3.88, 12.01], [-8.73, 3.1, 13.36], [-10.92, 1.55, 13.36], [-10.38, 3.1, 13.36], [-12.57, 1.55, 13.36], [-8.73, 0.78, 14.7], [-10.92, 3.88, 14.7], [-10.38, 0.78, 14.7], [-12.57, 3.88, 14.7], [-8.73, 3.1, 16.04], [-10.92, 1.55, 16.04], [-10.38, 3.1, 16.04], [-12.57, 1.55, 16.04], [-8.73, 0.78, 17.41], [-10.92, 3.88, 17.38], [-10.38, 0.78, 17.38], [-12.57, 3.88, 17.39], [-8.74, 3.13, 18.77], [-10.91, 1.56, 18.68], [-10.39, 3.11, 18.71], [-12.55, 1.55, 18.75], [-8.7, 0.8, 20.19], [-10.93, 3.9, 20.07], [-10.36, 0.77, 20.08], [-12.56, 3.89, 20.09], [-8.86, 3.15, 21.51], [-11.09, 1.75, 21.04], [-10.41, 3.05, 21.31], [-12.53, 1.56, 21.45], [-10.76, 2.34, 41.33], [-12.4, 2.94, 40.31], [-10.76, 4.03, 39.46], [-12.4, 1.63, 38.78], [-10.76, 0.67, 37.9], [-12.4, 4.41, 37.0], [-10.76, 2.09, 36.43], [-12.4, 3.0, 35.53], [-10.76, 3.9, 34.61], [-12.4, 1.58, 34.06], [-10.76, 0.67, 33.15], [-12.4, 4.42, 32.23], [-10.76, 2.09, 31.68], [-12.4, 3.0, 30.77], [-10.76, 3.9, 29.85], [-12.4, 1.58, 29.3], [-10.76, 0.67, 28.39], [-12.4, 4.38, 27.49], [-10.75, 2.05, 26.93], [-12.39, 2.92, 26.04], [-10.77, 3.88, 25.22], [-12.29, 1.53, 24.45], [-10.78, 0.22, 23.53], [-12.52, 4.01, 22.89], [-0.94, 2.34, 41.33], [-2.57, 2.94, 40.31], [-0.94, 4.03, 39.46], [-2.57, 1.63, 38.78], [-0.94, 0.67, 37.9], [-2.58, 4.41, 37.0], [-0.94, 2.09, 36.43], [-2.57, 3.0, 35.53], [-0.94, 3.9, 34.61], [-2.57, 1.58, 34.06], [-0.94, 0.67, 33.15], [-2.57, 4.42, 32.23], [-0.94, 2.09, 31.68], [-2.57, 3.0, 30.77], [-0.94, 3.9, 29.85], [-2.57, 1.58, 29.3], [-0.94, 0.67, 28.39], [-2.59, 4.44, 27.48], [-0.94, 2.05, 26.91], [-2.6, 3.05, 26.02], [-0.92, 3.93, 25.21], [-2.55, 1.7, 24.56], [-0.82, 0.6, 23.73], [-2.36, 0.32, 22.57], [-4.21, 2.34, 41.33], [-5.85, 2.94, 40.31], [-4.21, 4.03, 39.46], [-5.85, 1.63, 38.78], [-4.21, 0.67, 37.9], [-5.85, 4.41, 37.0], [-4.21, 2.09, 36.43], [-5.85, 3.0, 35.53], [-4.21, 3.9, 34.61], [-5.85, 1.58, 34.06], [-4.21, 0.67, 33.15], [-5.85, 4.42, 32.23], [-4.21, 2.09, 31.68], [-5.85, 3.0, 30.77], [-4.21, 3.9, 29.85], [-5.85, 1.58, 29.3], [-4.21, 0.67, 28.39], [-5.84, 4.45, 27.47], [-4.22, 2.16, 26.94], [-5.84, 3.09, 25.99], [-4.2, 3.99, 24.94], [-5.85, 1.7, 24.58], [-4.18, 0.88, 23.53], [-5.94, 0.49, 22.52], [-7.49, 2.34, 41.33], [-9.12, 2.94, 40.31], [-7.49, 4.03, 39.46], [-9.12, 1.63, 38.78], [-7.49, 0.67, 37.9], [-9.12, 4.41, 37.0], [-7.49, 2.09, 36.43], [-9.12, 3.0, 35.53], [-7.49, 3.9, 34.61], [-9.12, 1.58, 34.06], [-7.49, 0.67, 33.15], [-9.12, 4.42, 32.23], [-7.49, 2.09, 31.68], [-9.12, 3.0, 30.77], [-7.49, 3.9, 29.85], [-9.12, 1.58, 29.3], [-7.49, 0.67, 28.39], [-9.12, 4.39, 27.48], [-7.48, 2.08, 26.9], [-9.1, 2.96, 26.0], [-7.49, 3.97, 25.12], [-9.25, 1.59, 24.42], [-7.58, 0.75, 23.62], [-9.0, 4.13, 22.89]], "largest_force_eV_per_A": 0.019}, "run_times": ["structure search with the learned potential PET-MAD and D3 (240 atoms): 445 s on 16 vCPUs (Intel Xeon).", "r²SCAN+rVV10 potentials and edges of a bulk crystal in our DFT code, 2 runs (4 to 6 atoms): 3 to 6 s each on 16 vCPUs (AMD EPYC, Intel Xeon).", "HSE06 band edges of a bulk crystal in our DFT code, 2 runs (4 to 6 atoms): 4 to 5 s each on 16 vCPUs (AMD EPYC).", "r²SCAN+rVV10 relaxation of a slab in our DFT code, 3 runs (96 to 240 atoms): 76 to 781 s each on 16 vCPUs (AMD EPYC, Intel Xeon).", "r²SCAN+rVV10 single point of a slab in our DFT code, 3 runs (96 to 240 atoms): 61 to 254 s each on 16 vCPUs (AMD EPYC)."]}